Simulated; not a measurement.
{"property": "binding of a point defect to a dislocation", "host": "Ir", "host_structure": "fcc", "dislocation": "1/2⟨110⟩ 60° dislocation", "burgers_vector": "1/2⟨110⟩, 2.71 Å long", "line": "⟨110⟩", "glide_plane": "{111}", "defect": "interstitial B", "series": ["Interstitials at the 1/2⟨110⟩ 60° dislocation in Ir, by defect", "Interstitial B at the dislocations of Ir, by dislocation", "Interstitial B at the 1/2⟨110⟩ 60° dislocation in fcc elements, by host"], "definition": "The defect's energy in the perfect crystal less that at its best place found at the core, each over the same cell without it, so that a positive value means attraction. The defect is defined by the atoms added and removed, and may take any shape.", "cell": "A periodic cell of 630 atoms, 8.1 Å long along the line, has two straight dislocations of opposite sign. Each lies 24 Å from the nearest other, and the cell was strained to cancel its mean normal stresses across the line, which leaves shear stresses of up to 2.5 GPa. Like dislocations repeat every 41 Å on a glide plane, which makes a split or spread core narrower than a lone one. One dislocation takes the defect.", "method": "Plane-wave PAW DFT in our DFT code, at 0 K, with no vibrations or spin–orbit coupling. Every run has a cutoff of 330 eV (the middle of its fade, and below the program's default for many elements), with our DFT code's larger frozen core for Ir, and Gaussian smearing of 0.25 eV. PBEsol relaxed the structures, at its own lattice. The values in r²SCAN and RPBE are single points on those, scaled to each one's own volume. Each supercell's energy follows our DFT code's search for lower electronic states, magnetic ones included. The reference is a perfect supercell of 243 atoms with the same length along the line. Forces are under 0.02 eV/Å, with the atoms over 11 Å across the line from the defect held, on a 1×1×2 k-mesh that is shifted by a quarter step. Half-shifted meshes of 2×3×8 and 3×3×8 in the two cells, run from the same moments with no new search, change PBEsol's binding by +0.04 eV, which is added to each method's value. They also decide between places within 0.08 eV.", "search": "At the core the learned potential PET-MAD made 72 relaxations, from unlike hollows and other places and from random leaps. DFT relaxed 4 structures: the lowest of those. The perfect crystal was searched likewise, with 1 in DFT.", "known_errors": "This kind of calculation narrowly missed its check against measurements. r²SCAN gave 9 of 13 bindings within a factor of 1.5 (median error 18%), while H in Al, N in Fe, O in Ta and Ag in Al were 36 to 70% too weak. Differences between like cases had 13 of 16 signs right, but a median error of 53%, where 50% was allowed. That covers only the hosts Al, Fe, Ni, Cu, Ag, Ta and W. In a test with embedded-atom potentials, this cell bound a vacancy 15% more strongly in Al and 26% more strongly in Cu than a cell over twice as wide. In 5 DFT repeats, a line at least half as long again changed the binding by 0.015 eV (3%) on average. In 11 random cases, a search twice as wide and from another seed changed none by over 0.03 eV (3%). On nine bindings in Al, Cu, Mo and W, eight of them in smaller cells, r²SCAN in VASP differed by 0.012 eV (2%) on average, and by at most 0.035 eV (9%). On 27 in Al, Nb and Ta it differed by 0.029 eV (4%) on average, and most for Fe, whose moments differed too: by 0.12 eV (14%) in Ta, and by 0.23 eV in Nb, where our DFT code found no binding. In 58 tests of r²SCAN, PBEsol and RPBE on small cells, these settings gave forces within 0.5% of those at 600 eV with the default cores.", "binding_energy_eV": {"PBEsol": 1.26, "r²SCAN": 1.29, "RPBE": 1.15}, "agreement": "All find attraction. They span 0.14 eV, or 11% of their mean size.", "by_place": {"about": "PBEsol's binding at each unlike place that it relaxed, on the relaxations' mesh, plus the finer meshes' change of the best place's binding. So the other rows can be 0.1 eV off.", "columns": ["x from the core's middle (Å)", "y", "the clean site's volume (% over the crystal's)", "nearest atoms", "binding (eV)"], "rows": [[-4.9, 2.2, 5.5, "6 Ir at 2.06–2.28 Å", 1.26], [5.4, 0.6, 3.0, "6 Ir at 2.00–2.35 Å", 0.97], [-7.4, 2.4, 3.5, "6 Ir at 2.04–2.21 Å", 0.88], [-4.5, 0.7, 2.9, "5 Ir at 1.97–2.27 Å", 0.78]]}, "structures_in_PBEsol": {"about": "Of the main states. Atoms are given in Å from the guest, with z along the line, and at the core y normal to {111}. The crystal's nearest neighbours are 2.71 Å apart. An interstitial's clean site is the six nearest atoms of the clean cell. A Löwdin charge depends on its basis, and suits only a comparison of the two places.", "clean_core": {"atoms_unlike_the_crystal's_by_common_neighbour_analysis_in_2.71_ang_of_line": {"hcp": 7, "other": 3}}, "at_the_core": {"ang_from_the_core's_middle": 5.4, "side": "away from the extra half-plane (stretched)", "clean_site's_Voronoi_volume_percent_over_the_crystal's": 5.5, "nearest_atoms": "6 Ir at 2.06–2.28 Å", "host_atoms_that_moved_over_0.3_bonds": 0, "Lowdin_charge_e": -0.84, "moment_added_to_the_cell_muB": 0.0, "atoms": ["B 0.00 0.00 0.00", "Ir -1.23 -0.92 1.37", "Ir 0.84 1.28 -1.38", "Ir -1.20 -0.92 -1.47", "Ir 0.82 1.28 1.47", "Ir 1.91 -0.95 -0.05", "Ir -1.80 1.39 0.02", "Ir -0.79 -3.15 -0.12", "Ir 1.78 -0.93 2.68", "Ir 1.78 -0.93 -2.77", "Ir -0.03 3.49 0.11", "Ir -1.76 1.38 -2.70", "Ir -1.75 1.38 2.75", "Ir 3.34 1.28 0.11", "Ir -3.58 -0.73 -0.05", "Ir 1.42 -3.19 1.21", "Ir 1.42 -3.18 -1.49"]}, "in_the_perfect_crystal": {"nearest_atoms": "6 Ir at 2.05 Å", "host_atoms_that_moved_over_0.3_bonds": 0, "Lowdin_charge_e": -0.85, "moment_added_to_the_cell_muB": 0.0, "atoms": ["B 0.00 0.00 0.00", "Ir 0.84 1.19 1.44", "Ir -0.84 -1.19 -1.44", "Ir -0.84 -1.19 1.44", "Ir 0.84 1.19 -1.44", "Ir 1.67 -1.18 0.00", "Ir -1.68 1.18 0.00", "Ir 1.58 -1.12 2.72", "Ir -1.58 1.12 -2.72", "Ir -1.58 1.12 2.72", "Ir 1.58 -1.12 -2.72", "Ir 3.16 1.12 0.00", "Ir -3.16 -1.12 0.00", "Ir 0.00 3.35 0.00", "Ir 0.00 -3.35 0.00"]}}, "run_times": ["PBEsol relaxation of the host alone in the dipole's cell, with a search for lower electronic states, in our DFT code (630 atoms): 256 s on one H200.", "a search of a defect's sites and shapes, with the learned potential PET-MAD, 2 runs (243 to 630 atoms): 258 to 308 s each on 16 vCPUs (AMD EPYC, Intel Xeon).", "PBEsol relaxation of the defect in the dipole's cell, with a search for lower electronic states, in our DFT code, 3 runs (631 atoms): 209 to 223 s each on one H200.", "PBEsol relaxation of the defect in the dipole's cell, with a search for lower electronic states, in our DFT code (631 atoms): 209 s on one H100.", "PBEsol single point of the host alone in the dipole's cell, on a finer mesh, in our DFT code (630 atoms): 369 s on one H200.", "PBEsol single point of the defect in the dipole's cell, on a finer mesh, in our DFT code (631 atoms): 380 s on one H200.", "r²SCAN single point of the defect in the dipole's cell, with a search for lower electronic states, in our DFT code (631 atoms): 286 s on one H200.", "r²SCAN single point of the host alone in the dipole's cell, with a search for lower electronic states, in our DFT code (630 atoms): 294 s on one H200.", "RPBE single point of the defect in the dipole's cell, with a search for lower electronic states, in our DFT code (631 atoms): 194 s on one H200.", "RPBE single point of the host alone in the dipole's cell, with a search for lower electronic states, in our DFT code (630 atoms): 198 s on one H200.", "PBEsol relaxation of the host alone in the perfect supercell, with a search for lower electronic states, in our DFT code (243 atoms): 751 s on 16 vCPUs (AMD EPYC).", "PBEsol relaxation of the defect in the perfect supercell, with a search for lower electronic states, in our DFT code (244 atoms): 736 s on 16 vCPUs (AMD EPYC).", "PBEsol single point of the host alone in the perfect supercell, on a finer mesh, in our DFT code (243 atoms): 41 s on one H200.", "PBEsol single point of the defect in the perfect supercell, on a finer mesh, in our DFT code (244 atoms): 38 s on one H200.", "r²SCAN single point of the defect in the perfect supercell, with a search for lower electronic states, in our DFT code (244 atoms): 1,022 s on 16 vCPUs (AMD EPYC).", "r²SCAN single point of the host alone in the perfect supercell, with a search for lower electronic states, in our DFT code (243 atoms): 1,219 s on 16 vCPUs (AMD EPYC).", "RPBE single point of the defect in the perfect supercell, with a search for lower electronic states, in our DFT code (244 atoms): 621 s on 16 vCPUs (AMD EPYC).", "RPBE single point of the host alone in the perfect supercell, with a search for lower electronic states, in our DFT code (243 atoms): 890 s on 16 vCPUs (AMD EPYC)."]}